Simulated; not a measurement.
{"formula": "Ba7Nb6O21", "space_group": "R-3m", "property": "plasma frequency and Fermi velocity", "method": {"name": "r²SCAN", "program": "The DFT code and BoltzTraP2 26.3.1", "known_error": "In our tests on 28 metals, its plasma frequencies missed the measured ones by 13% in the median and were mostly too high, most of all in the magnets Fe and FeSn, at 1.7 and 2.6 times the measured."}, "notes": ["BoltzTraP2 interpolated the bands from 2475 irreducible k-points. The sums over the Fermi surface are at 300 K, without spin–orbit coupling. The plasma frequency is Drude's, unscreened. All electrons are taken to have one mean free path λ, which isn't calculated. Correlations that make electrons heavier are left out."], "caution": "Some of these results are doubtful; see the notes after them.", "values": {"plasma_frequency_eV": 1.79, "rms_fermi_velocity_1e5_m_per_s": 3.8, "resistivity_times_mean_free_path_1e-16_ohm_m2": 58.6, "lowest_plasma_frequency_eV": 0.03, "highest_plasma_frequency_eV": 2.19, "resistivity_times_mean_free_path_along_best_axis_1e-16_ohm_m2": 39.1, "resistivity_times_mean_free_path_along_worst_axis_1e-16_ohm_m2": null}, "structure": {"cell": {"a": 5.805, "c": 49.667}, "sites": [["Ba", "3a", 0, 0, 0], ["Ba", "6c", 0, 0, 0.1498], ["Ba", "6c", 0, 0, 0.2355], ["Ba", "6c", 0, 0, 0.382], ["Nb", "6c", 0, 0, 0.0723], ["Nb", "6c", 0, 0, 0.3097], ["Nb", "6c", 0, 0, 0.4562], ["O", "9e", 0.5, 0, 0], ["O", "18h", 0.1635, 0.8365, 0.4731], ["O", "18h", 0.1647, 0.8353, 0.0931], ["O", "18h", 0.1658, 0.8342, 0.9532]], "relaxed_in": "r²SCAN", "starting_structure": "a guess, made by putting other elements into another crystal's structure, and relaxing or resizing it with learned potentials"}, "ground_state": {"method": "r²SCAN", "program": "dft", "energy_above_hull_meV_per_atom": 0, "magnetic_order": "none"}, "notes_on_the_results": {"notes": ["The plasma frequency is 2.19 eV in the ab plane and 0.03 along c, with a root mean square of 1.79. On their own k-mesh, these sums have 0.12 states per eV and atom at the Fermi level.", "The resistivity times λ is 39.1 × 10⁻¹⁶ Ω m² in the ab plane and over 100000 along c, with a harmonic mean of 58.6. A product of over 999 isn't given as a value, since it is only rough, and the k-mesh's noise can make it far too low.", "A plasma frequency under 0.2 eV may be mostly the k-mesh's noise.", "The remaining notes are on the crystal's structure and ground state.", "The ground state's Fermi level lies about 0.4 eV above a gap of about 2.7 eV, with 2 electrons between them for every 34 atoms."]}, "run_times": {"this_property": ["r²SCAN single point with band energies, 12 runs (34 atoms, 98 k-points): from 27 s (bands at 21 k-points) to 3.4 min (bands at 1,237 k-points) on 16 vCPUs (AMD EPYC), summing to 20 min.", "BoltzTraP2, band interpolation and Boltzmann transport, 6 runs (34 atoms): from 2 s (3 bands, 21 irreducible k-points) to 34 s (4 bands, 2,475 irreducible k-points) on 4 vCPUs, summing to 51 s.", "Together these used 5.5 vCPU-hours."]}}